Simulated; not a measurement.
{"material": "amorphous Si₇₇Al₂₃ oxynitride with 8% N", "family": "silicate, aluminate and oxynitride glasses", "design": {"Al": 23, "Mg": 0, "Sr": 0, "La": 0, "Y": 0, "Sc": 0, "Ta": 0, "Ti": 0, "nitrogen": 8}, "nominal_atomic_percent": {"Si": 27.38, "Al": 8.18, "O": 59.29, "N": 5.16}, "method": "One small cell of this glass, which a learned potential quenched from the melt. r²SCAN in the DFT code relaxed the atoms without spin, in a cell whose volume the potential had set, and HSE06 was run on the result. A gap lies between a cell's highest filled and lowest empty levels at Γ, so tail and defect states count. The formation energy is from the elements' crystals and O₂ and N₂ molecules, with no correction. The quench is many orders of magnitude faster than any real melt's, and the glass has no hydrogen or pores, so a deposited film may be denser or lighter. This composition may crystallise, unmix or lose nitrogen when it is really melted.", "check_against_measurements": "None of these values has been checked against measurements.", "atoms_in_the_cell": {"Al": 6, "N": 4, "O": 47, "Si": 22}, "shows_crystalline_order": false, "formation_energy_ev_per_atom": -2.752, "r2scan_gap_ev": 4.336, "hse06_gap_ev": 5.342, "relaxation": {"converged": true, "steps": 6, "energy_change_ev": -0.115, "largest_force_left_ev_per_angstrom": 0.051}, "structure_from_the_learned_potential": {"cubic_cell_side_angstrom": 10.387, "positions_angstrom": {"Al": [[5.391, 2.283, 4.356], [3.0, 0.328, 4.695], [0.115, 1.776, 5.85], [4.839, 9.831, 2.602], [0.383, 0.675, 3.538], [5.35, 7.051, 9.381]], "N": [[2.451, 0.303, 10.076], [4.671, 1.242, 8.717], [10.364, 3.183, 6.978], [0.065, 8.12, 5.529]], "O": [[7.263, 1.149, 10.189], [10.073, 5.961, 9.881], [5.592, 2.974, 0.277], [6.471, 7.564, 7.885], [9.935, 5.689, 6.341], [4.846, 5.424, 9.665], [10.218, 3.356, 9.663], [4.694, 3.837, 4.031], [5.403, 1.952, 6.073], [6.12, 8.702, 2.139], [3.909, 4.643, 1.61], [1.697, 4.786, 8.651], [9.967, 0.55, 10.032], [7.042, 7.492, 10.194], [8.181, 6.865, 2.052], [8.134, 4.649, 0.534], [4.223, 9.048, 4.057], [4.331, 6.419, 3.485], [9.668, 2.206, 4.257], [7.029, 2.319, 3.742], [1.363, 7.365, 2.876], [8.123, 3.882, 5.611], [8.413, 4.62, 8.235], [8.018, 9.569, 8.847], [4.377, 0.979, 3.552], [0.856, 0.979, 1.904], [5.843, 9.876, 6.98], [5.343, 7.472, 5.702], [7.796, 8.707, 5.724], [3.288, 8.808, 1.493], [1.529, 1.434, 4.81], [9.437, 9.909, 3.828], [6.285, 5.168, 2.324], [3.446, 0.264, 6.386], [3.201, 3.096, 10.088], [8.664, 4.372, 3.09], [9.043, 7.471, 7.908], [1.723, 9.632, 3.957], [2.623, 7.408, 5.193], [4.918, 0.261, 0.764], [0.787, 8.939, 0.802], [4.364, 8.472, 9.539], [2.042, 6.77, 0.22], [1.922, 2.134, 8.198], [1.156, 7.197, 8.011], [9.666, 0.285, 6.316], [8.363, 9.389, 1.011]], "Si": [[0.886, 3.371, 8.382], [1.365, 8.092, 4.384], [4.798, 4.971, 2.927], [1.841, 7.889, 1.409], [3.058, 1.701, 9.246], [7.422, 8.147, 1.415], [0.911, 0.168, 0.531], [4.142, 7.537, 4.608], [9.273, 9.418, 5.354], [10.309, 7.144, 6.921], [8.333, 3.15, 4.141], [3.727, 9.61, 0.077], [4.4, 4.11, 0.164], [7.847, 5.249, 2.021], [8.452, 0.049, 10.152], [5.685, 1.452, 10.129], [6.357, 8.48, 6.424], [9.152, 4.333, 6.774], [7.83, 8.001, 8.757], [9.163, 4.608, 9.7], [1.203, 6.199, 9.314], [4.838, 0.783, 7.003]]}}, "structure_relaxed_by_dft": {"cubic_cell_side_angstrom": 10.387, "positions_angstrom": {"Al": [[5.379, 2.273, 4.36], [2.95, 0.363, 4.709], [0.086, 1.767, 5.875], [4.829, 9.809, 2.617], [0.339, 0.729, 3.531], [5.379, 7.07, 9.368]], "N": [[2.458, 0.341, 10.099], [4.666, 1.22, 8.717], [10.328, 3.174, 6.999], [0.087, 8.128, 5.53]], "O": [[7.291, 1.174, 10.179], [10.071, 5.956, 9.899], [5.624, 2.988, 0.265], [6.493, 7.563, 7.874], [9.925, 5.688, 6.378], [4.876, 5.448, 9.675], [10.21, 3.353, 9.682], [4.663, 3.813, 4.028], [5.41, 1.929, 6.075], [6.123, 8.685, 2.107], [3.919, 4.627, 1.598], [1.67, 4.781, 8.656], [9.978, 0.541, 10.01], [7.079, 7.491, 10.168], [8.181, 6.866, 2.053], [8.129, 4.635, 0.558], [4.277, 8.994, 4.053], [4.316, 6.382, 3.484], [9.618, 2.186, 4.282], [7.008, 2.342, 3.737], [1.404, 7.361, 2.873], [8.103, 3.885, 5.633], [8.405, 4.636, 8.265], [7.996, 9.587, 8.834], [4.352, 0.954, 3.567], [0.816, 1.013, 1.894], [5.809, 9.843, 6.931], [5.344, 7.405, 5.706], [7.785, 8.7, 5.695], [3.304, 8.84, 1.465], [1.482, 1.434, 4.817], [9.448, 9.899, 3.819], [6.279, 5.157, 2.332], [3.417, 0.263, 6.391], [3.237, 3.129, 10.039], [8.664, 4.387, 3.122], [9.077, 7.513, 7.916], [1.749, 9.63, 3.938], [2.634, 7.404, 5.2], [4.946, 0.278, 0.772], [0.798, 8.957, 0.822], [4.413, 8.507, 9.53], [2.046, 6.784, 0.216], [1.897, 2.119, 8.206], [1.165, 7.19, 8.026], [9.643, 0.265, 6.318], [8.375, 9.387, 0.992]], "Si": [[0.863, 3.36, 8.388], [1.394, 8.106, 4.386], [4.787, 4.94, 2.933], [1.856, 7.9, 1.414], [3.061, 1.721, 9.239], [7.434, 8.142, 1.403], [0.907, 0.179, 0.543], [4.147, 7.5, 4.607], [9.276, 9.415, 5.343], [10.336, 7.141, 6.922], [8.313, 3.158, 4.162], [3.757, 9.654, 0.059], [4.428, 4.125, 0.157], [7.843, 5.245, 2.041], [8.456, 0.049, 10.134], [5.704, 1.463, 10.118], [6.349, 8.455, 6.393], [9.128, 4.334, 6.796], [7.842, 8.015, 8.729], [9.162, 4.602, 9.723], [1.193, 6.191, 9.322], [4.824, 0.76, 6.987]]}}, "run_times": ["a learned potential's quench at 7 K/ps in LAMMPS, 4 melts to a run, 4 runs (397 to 402 atoms): 2,805 to 4,195 s each on 4 vCPUs (AMD EPYC, Intel Xeon).", "a learned potential's quench of 6 small cells in LAMMPS (79 atoms): 268 s on 4 vCPUs (AMD EPYC).", "r²SCAN relaxation, 6 runs (79 to 81 atoms): 24 to 78 s each on 16 vCPUs (Intel Xeon).", "r²SCAN single point, 6 runs (79 to 81 atoms): 7 to 20 s each on 16 vCPUs (Intel Xeon).", "HSE06 single point, 6 runs (79 to 81 atoms): 25 to 47 s each on 16 vCPUs (Intel Xeon)."]}